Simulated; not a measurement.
{"material": "C2/m As₂Te₃(001) on P6₃/mmc MoTe₂(0001)", "family": "junctions of semiconductors and insulators", "design": {"substrate": "MoTe2", "film": "As2Te3", "fit": 1}, "method": "One abrupt interface between two stoichiometric slabs in vacuum, at 0 K, with the film strained to the substrate. Indices are on the axes of each space group's standard setting. Each crystal was relaxed beforehand in r²SCAN+rVV10 in VASP. The learned potential PET-MAD ranked its faces and endings, and with D3 chose the arrangement, and but for magnetic metals and some other magnets set the film's thinning and inner displacements and each slab's far face, which DFT holds as they are. r²SCAN+rVV10 in our DFT code (PAW, 480 eV, dipole correction) relaxed up to 6 Å on each side of the interface, and the same atoms of each slab alone, for up to three pairs of endings. The values are those of the pair with the highest work of separation less the cost of its two cuts, which is the potential's less what the bare slabs gain in DFT. Band edges are those of the unstrained bulk crystals in HSE06, plus any spin–orbit shift from r²SCAN in VASP, lined up by the atoms' potentials in each slab's middle, and followed to the interface along any field there.", "check_against_measurements": {"summary": "The valence offsets were compared with published measurements on 103 pairs, whatever face was measured, and the conduction offsets on 40, many of them derived from measured gaps. They were 0.91 and 0.93 eV off (root mean square). Half of the valence offsets were within 0.38 eV, but 19 missed by over 1 eV, and the worst by 3.9 eV. Sorted afterwards, those with a face that is said to be made neutral by a partly filled plane, or with a warning of a field, did no better than predicting no change, and those with a gap of over 6 eV were about 1.2 eV off. The work and the dipole are unchecked. About a fifth of the library was added after this comparison: most of its magnets, ordered alloys and semimetals, every crystal of over 24 atoms, and those with Pr, Nd or a noble gas.", "properties": {"valence offset": {"bar": "missed, with a mean error in a change of 0.92 eV, against a bar of 0.35 and 1.76 for predicting no change", "least_change_taken_as_resolved": "0.95 eV"}, "conduction offset": {"bar": "missed, with a mean error in a change of 0.70 eV, against a bar of 0.35 and 1.42 for predicting no change", "least_change_taken_as_resolved": "0.95 eV"}}}, "known_limit": "Our DFT code often warns that a k-mesh, which is shifted off Γ, lacks the crystal's symmetry. For 107 bulk crystals with that warning, the HSE06 gaps were within 0.1 eV of VASP's. Its effect on the slabs is untested.", "warnings": ["Spin–orbit coupling may close or invert As₂Te₃'s gap, which these edges don't allow for, so they may be out by a few tenths of an eV.", "Nothing tests how far the two crystals would react in time, or whether this interface could be grown. Other faces, endings or oxygen contents can give very different values."], "substrate": {"formula": "MoTe2", "space_group": "P6_3/mmc", "lattice_lengths_A": [3.546, 3.546, 14.239], "face": "(0001)", "cells_in_the_ending": 1, "outer_planes_before_relaxing": "Te, Mo at 1.8 Å", "on_the_relaxed_bare_face": "each element's outermost atom lies at a depth of 0.0 Å for Te and 1.8 Å for Mo", "hse06_gap_eV": 1.21, "r2scan_rvv10_gap_without_spin_orbit_coupling_eV": 0.9, "spin_orbit_coupling_included": true, "bare_ionisation_energy_eV": 5.14, "bare_electron_affinity_eV": 3.93}, "film": {"formula": "As2Te3", "space_group": "C2/m", "lattice_lengths_A": [14.653, 4.022, 10.022], "face": "(001)", "cells_in_the_ending": 1, "outer_planes_before_relaxing": "As, Te at 1.0 Å, Te at 1.5 Å, As at 3.0 Å", "on_the_relaxed_bare_face": "each element's outermost atom lies at a depth of 0.0 Å for As and 0.8 Å for Te", "note": "The lattice lengths are the unstrained crystal's, and the bare levels the strained film's.", "hse06_gap_eV": 0.67, "r2scan_rvv10_gap_without_spin_orbit_coupling_eV": 0.57, "spin_orbit_coupling_included": true, "bare_ionisation_energy_eV": 4.93, "bare_electron_affinity_eV": 4.26}, "fit": "3 cells of As₂Te₃(001) on 8 of MoTe₂(0001), with [130] along [5-4-10], in 87.1 Å² and 186 atoms; the film is strained by +1.8% and −3.2% in the plane and −0.4% along its normal", "values": {"valence_offset_eV": 0.34, "conduction_offset_eV": -0.2, "work_of_separation_J_per_m2": 0.29, "shortest_distance_across_A": 3.42, "interface_dipole_eV": 0.13, "alignment": "straddling (type I), with the lower conduction edge in As₂Te₃ and the higher valence edge in As₂Te₃"}, "standard_errors": {}, "definitions": {"valence_offset_eV": "The film's valence edge less the substrate's.", "conduction_offset_eV": "The film's conduction edge less the substrate's.", "work_of_separation_J_per_m2": "The energy to part the interface into two relaxed slabs, with the film still strained.", "shortest_distance_across_A": "The shortest distance between an atom of the substrate and one of the film.", "interface_dipole_eV": "How far joining raises the film's levels against the substrate's, from where a common vacuum level puts them."}, "search": ["the learned potential PET-MAD, with D3's dispersion, relaxed 32 placings, and has a work of separation of 0.33 J/m² for this one", "MoTe₂ ends, before relaxing and in one cell of its face, in Te, Mo at 1.8 Å", "As₂Te₃ ends, before relaxing and in one cell of its face, in As, Te at 1.0 Å, Te at 1.5 Å, As at 3.0 Å"], "other_endings": [], "bonding": "shortest distance across 3.42 Å (As–Te, the film's atom first); contacts within 1.17 times their covalent radii and 0.7 Å of both atoms' shortest: none", "structure": {"cell_A": [[-1.773, 9.212, 0.0], [-8.865, -3.071, 0.0], [0.0, 0.0, 71.68]], "symbols": "Te Mo Te Te Mo Te Te Mo Te Te Mo Te Te Mo Te Te Mo Te Te Mo Te Te Mo Te Te Mo Te Te Mo Te Te Mo Te Te Mo Te Te Mo Te Te Mo Te Te Mo Te Te Mo Te Te Mo Te Te Mo Te Te Mo Te Te Mo Te Te Mo Te Te Mo Te Te Mo Te Te Mo Te Te Mo Te Te Mo Te Te Mo Te Te Mo Te Te Mo Te Te Mo Te Te Mo Te Te Mo Te As Te Te As Te Te As Te Te As As Te Te As Te Te As Te Te As As Te Te As Te Te As Te Te As As Te Te As Te Te As Te Te As As Te Te As Te Te As Te Te As As Te Te As Te Te As Te Te As As Te Te As Te Te As Te Te As As Te Te As Te Te As Te Te As As Te Te As Te Te As Te Te As", "substrate_atoms": 96, "positions_from_the_learned_potential_A": [[-5.32, 1.02, 7.7], [-7.1, 2.05, 9.49], [-5.32, 1.02, 11.28], [-7.09, 2.05, 14.76], [-5.32, 1.02, 16.55], [-7.09, 2.05, 18.35], [-5.32, 1.02, 21.88], [-7.09, 2.05, 23.67], [-5.32, 1.02, 25.47], [-7.09, 2.02, 28.94], [-5.32, 1.01, 30.74], [-7.1, 2.01, 32.51], [-7.1, 4.09, 7.7], [-8.87, 5.12, 9.49], [-7.1, 4.09, 11.28], [-8.86, 5.12, 14.76], [-7.09, 4.09, 16.55], [-8.86, 5.12, 18.35], [-7.09, 4.09, 21.88], [-8.86, 5.12, 23.67], [-7.09, 4.09, 25.47], [-8.86, 5.11, 28.96], [-7.08, 4.07, 30.73], [-8.83, 5.1, 32.52], [-1.78, 1.02, 7.7], [-3.55, 2.05, 9.49], [-1.78, 1.02, 11.28], [-3.55, 2.05, 14.76], [-1.77, 1.02, 16.55], [-3.55, 2.05, 18.35], [-1.77, 1.02, 21.88], [-3.55, 2.05, 23.67], [-1.77, 1.02, 25.47], [-3.53, 2.04, 28.95], [-1.76, 1.01, 30.76], [-3.55, 2.06, 32.52], [-3.55, 4.09, 7.7], [-5.33, 5.12, 9.49], [-3.55, 4.09, 11.28], [-5.32, 5.12, 14.76], [-3.55, 4.09, 16.55], [-5.32, 5.12, 18.35], [-3.55, 4.09, 21.88], [-5.32, 5.12, 23.67], [-3.55, 4.09, 25.47], [-5.31, 5.11, 28.94], [-3.54, 4.1, 30.74], [-5.31, 5.11, 32.52], [-5.32, 7.17, 7.7], [-5.33, -1.02, 9.49], [-5.32, 7.16, 11.28], [-5.32, -1.02, 14.76], [-5.32, 7.17, 16.55], [-5.32, -1.02, 18.35], [-5.32, 7.17, 21.88], [-5.32, -1.02, 23.67], [-5.32, 7.17, 25.47], [-5.31, -1.04, 28.95], [-5.31, 7.16, 30.75], [-5.3, -1.03, 32.55], [-7.1, -2.05, 7.7], [-8.87, -1.02, 9.49], [-7.1, -2.05, 11.28], [-8.86, -1.02, 14.76], [-7.09, -2.05, 16.55], [-8.86, -1.02, 18.35], [-7.09, -2.05, 21.88], [-8.86, -1.02, 23.67], [-7.09, -2.05, 25.47], [-8.86, -1.04, 28.96], [-7.08, -2.05, 30.75], [-8.86, -1.04, 32.56], [-8.87, 1.02, 7.7], [-1.78, 5.12, 9.49], [-8.87, 1.02, 11.28], [-1.77, 5.12, 14.76], [-8.86, 1.02, 16.55], [-1.77, 5.12, 18.35], [-8.86, 1.02, 21.88], [-1.77, 5.12, 23.67], [-8.86, 1.02, 25.47], [-1.76, 5.12, 28.95], [-8.87, 1.0, 30.75], [-1.77, 5.11, 32.55], [-1.78, 7.17, 7.7], [-3.55, 8.19, 9.49], [-1.78, 7.16, 11.28], [-3.55, 8.19, 14.76], [-1.77, 7.17, 16.55], [-3.55, 8.19, 18.35], [-1.77, 7.17, 21.88], [-3.55, 8.19, 23.67], [-1.77, 7.17, 25.47], [-3.54, 8.18, 28.96], [-1.76, 7.15, 30.75], [-3.54, 8.17, 32.55], [-6.59, 2.86, 63.98], [-2.5, 5.83, 63.19], [-4.31, 2.71, 62.53], [-3.92, 7.51, 61.22], [-5.15, 5.35, 60.1], [-1.66, 7.32, 59.47], [-2.91, 5.15, 58.35], [-4.22, 2.83, 56.91], [-4.25, 6.91, 56.44], [-5.46, 4.8, 55.43], [-1.79, 7.12, 54.17], [-2.99, 5.0, 53.17], [-4.8, 1.92, 52.7], [-4.33, 6.77, 51.24], [-5.57, 4.61, 50.11], [-2.06, 6.63, 49.53], [-3.3, 4.48, 48.4], [-4.61, 2.16, 46.95], [-4.64, 6.23, 46.49], [-5.85, 4.12, 45.47], [-2.18, 6.44, 44.21], [-3.38, 4.32, 43.21], [-3.41, 8.4, 42.75], [-4.72, 6.09, 41.28], [-5.97, 3.94, 40.16], [-2.45, 5.87, 39.54], [-3.71, 3.73, 38.4], [-5.13, 1.37, 37.07], [-5.07, 5.49, 36.5], [-6.3, 3.35, 35.66], [-10.14, 4.91, 63.98], [-4.27, -1.33, 63.19], [-7.86, 4.76, 62.53], [-5.69, 0.35, 61.22], [-6.93, -1.82, 60.1], [-3.43, 0.15, 59.47], [-6.46, 7.2, 58.35], [-7.76, 4.88, 56.91], [-6.02, -0.26, 56.44], [-7.23, -2.37, 55.43], [-3.56, -0.05, 54.17], [-6.54, 7.05, 53.17], [-8.34, 3.97, 52.7], [-6.1, -0.4, 51.24], [-9.11, 6.66, 50.11], [-3.83, -0.53, 49.53], [-6.85, 6.52, 48.4], [-8.15, 4.2, 46.95], [-6.42, -0.94, 46.49], [-9.4, 6.17, 45.47], [-3.96, -0.73, 44.21], [-6.93, 6.37, 43.21], [-5.19, 1.24, 42.75], [-6.49, -1.08, 41.28], [-9.53, 5.98, 40.18], [-4.28, -1.26, 39.55], [-7.28, 5.79, 38.4], [-8.61, 3.37, 37.07], [-6.92, -1.79, 36.4], [-10.0, 5.27, 35.72], [-3.04, 0.82, 63.98], [-7.82, 0.72, 63.19], [-0.77, 0.67, 62.53], [-9.23, 2.39, 61.22], [-1.61, 3.3, 60.1], [-6.98, 2.2, 59.47], [-8.23, 0.04, 58.35], [-0.67, 0.79, 56.91], [-9.57, 1.79, 56.44], [-1.91, 2.75, 55.43], [-7.11, 2.0, 54.17], [-8.31, -0.12, 53.17], [-1.25, -0.13, 52.7], [-9.65, 1.65, 51.24], [-2.02, 2.56, 50.11], [-7.37, 1.52, 49.53], [-8.62, -0.64, 48.4], [-1.06, 0.11, 46.95], [-1.1, 4.18, 46.49], [-2.3, 2.07, 45.47], [-7.5, 1.32, 44.21], [-8.7, -0.8, 43.21], [-8.73, 3.29, 42.75], [-1.17, 4.04, 41.28], [-2.42, 1.88, 40.17], [-7.78, 0.79, 39.56], [-9.04, -1.38, 38.43], [-3.32, 8.52, 37.29], [-1.59, 3.32, 36.39], [-2.79, 1.12, 35.71]], "relaxed_positions_A": [[-5.32, 1.02, 7.7], [-7.1, 2.05, 9.49], [-5.32, 1.02, 11.28], [-7.09, 2.05, 14.76], [-5.32, 1.02, 16.55], [-7.09, 2.05, 18.35], [-5.32, 1.02, 21.88], [-7.09, 2.05, 23.67], [-5.32, 1.02, 25.47], [-7.09, 2.02, 28.95], [-5.32, 1.0, 30.74], [-7.1, 2.01, 32.52], [-7.1, 4.09, 7.7], [-8.87, 5.12, 9.49], [-7.1, 4.09, 11.28], [-8.86, 5.12, 14.76], [-7.09, 4.09, 16.55], [-8.86, 5.12, 18.35], [-7.09, 4.09, 21.88], [-8.86, 5.12, 23.67], [-7.09, 4.09, 25.47], [-8.86, 5.11, 28.97], [-7.07, 4.07, 30.74], [-8.82, 5.1, 32.52], [-1.78, 1.02, 7.7], [-3.55, 2.05, 9.49], [-1.78, 1.02, 11.28], [-3.55, 2.05, 14.76], [-1.77, 1.02, 16.55], [-3.55, 2.05, 18.35], [-1.77, 1.02, 21.88], [-3.55, 2.05, 23.67], [-1.77, 1.02, 25.47], [-3.54, 2.04, 28.96], [-1.77, 1.01, 30.77], [-3.56, 2.06, 32.52], [-3.55, 4.09, 7.7], [-5.33, 5.12, 9.49], [-3.55, 4.09, 11.28], [-5.32, 5.12, 14.76], [-3.55, 4.09, 16.55], [-5.32, 5.12, 18.35], [-3.55, 4.09, 21.88], [-5.32, 5.12, 23.67], [-3.55, 4.09, 25.47], [-5.31, 5.12, 28.95], [-3.54, 4.11, 30.74], [-5.31, 5.11, 32.53], [-5.32, 7.17, 7.7], [-5.33, -1.02, 9.49], [-5.32, 7.16, 11.28], [-5.32, -1.02, 14.76], [-5.32, 7.17, 16.55], [-5.32, -1.02, 18.35], [-5.32, 7.17, 21.88], [-5.32, -1.02, 23.67], [-5.32, 7.17, 25.47], [-5.31, -1.04, 28.95], [-5.32, 7.16, 30.75], [-5.3, -1.03, 32.56], [-7.1, -2.05, 7.7], [-8.87, -1.02, 9.49], [-7.1, -2.05, 11.28], [-8.86, -1.02, 14.76], [-7.09, -2.05, 16.55], [-8.86, -1.02, 18.35], [-7.09, -2.05, 21.88], [-8.86, -1.02, 23.67], [-7.09, -2.05, 25.47], [-8.86, -1.05, 28.97], [-7.08, -2.05, 30.76], [-8.86, -1.04, 32.56], [-8.87, 1.02, 7.7], [-1.78, 5.12, 9.49], [-8.87, 1.02, 11.28], [-1.77, 5.12, 14.76], [-8.86, 1.02, 16.55], [-1.77, 5.12, 18.35], [-8.86, 1.02, 21.88], [-1.77, 5.12, 23.67], [-8.86, 1.02, 25.47], [-1.76, 5.12, 28.95], [-8.88, 1.0, 30.75], [-1.77, 5.11, 32.56], [-1.78, 7.17, 7.7], [-3.55, 8.19, 9.49], [-1.78, 7.16, 11.28], [-3.55, 8.19, 14.76], [-1.77, 7.17, 16.55], [-3.55, 8.19, 18.35], [-1.77, 7.17, 21.88], [-3.55, 8.19, 23.67], [-1.77, 7.17, 25.47], [-3.54, 8.18, 28.97], [-1.76, 7.16, 30.76], [-3.54, 8.17, 32.56], [-6.61, 2.83, 63.96], [-2.52, 5.8, 63.17], [-4.33, 2.68, 62.51], [-3.93, 7.48, 61.2], [-5.17, 5.31, 60.08], [-1.68, 7.28, 59.45], [-2.93, 5.12, 58.33], [-4.24, 2.8, 56.89], [-4.27, 6.87, 56.42], [-5.48, 4.77, 55.41], [-1.81, 7.08, 54.15], [-3.01, 4.97, 53.15], [-4.82, 1.89, 52.68], [-4.35, 6.73, 51.22], [-5.59, 4.58, 50.09], [-2.07, 6.6, 49.52], [-3.32, 4.44, 48.38], [-4.63, 2.12, 46.93], [-4.66, 6.2, 46.47], [-5.87, 4.09, 45.46], [-2.2, 6.4, 44.2], [-3.4, 4.29, 43.2], [-3.43, 8.37, 42.73], [-4.74, 6.06, 41.27], [-5.98, 3.92, 40.12], [-2.46, 5.86, 39.55], [-3.71, 3.75, 38.4], [-5.12, 1.4, 37.08], [-5.06, 5.51, 36.52], [-6.3, 3.39, 35.65], [-10.16, 4.88, 63.96], [-4.29, -1.36, 63.17], [-7.88, 4.73, 62.51], [-5.71, 0.31, 61.2], [-6.95, -1.85, 60.08], [-3.45, 0.12, 59.45], [-6.48, 7.17, 58.33], [-7.78, 4.85, 56.89], [-6.04, -0.29, 56.42], [-7.25, -2.4, 55.41], [-3.58, -0.08, 54.15], [-6.56, 7.02, 53.15], [-8.36, 3.93, 52.68], [-6.12, -0.43, 51.22], [-9.13, 6.62, 50.09], [-3.85, -0.56, 49.52], [-6.87, 6.49, 48.38], [-8.17, 4.17, 46.93], [-6.43, -0.97, 46.47], [-9.41, 6.13, 45.46], [-3.97, -0.76, 44.2], [-6.95, 6.34, 43.2], [-5.21, 1.21, 42.73], [-6.51, -1.11, 41.27], [-9.54, 5.96, 40.14], [-4.28, -1.27, 39.55], [-7.26, 5.8, 38.4], [-8.6, 3.4, 37.1], [-6.93, -1.79, 36.4], [-10.01, 5.28, 35.72], [-3.06, 0.78, 63.96], [-7.84, 0.68, 63.17], [-0.79, 0.63, 62.51], [-9.25, 2.36, 61.2], [-1.63, 3.27, 60.08], [-6.99, 2.17, 59.45], [-8.25, 0.0, 58.33], [-0.69, 0.75, 56.89], [-9.59, 1.76, 56.42], [-1.93, 2.72, 55.41], [-7.13, 1.97, 54.15], [-8.33, -0.15, 53.15], [-1.27, -0.16, 52.68], [-9.67, 1.62, 51.22], [-2.04, 2.53, 50.09], [-7.39, 1.48, 49.52], [-8.64, -0.67, 48.38], [-1.08, 0.08, 46.93], [-1.12, 4.15, 46.47], [-2.32, 2.04, 45.46], [-7.52, 1.29, 44.2], [-8.72, -0.83, 43.2], [-8.75, 3.25, 42.73], [-1.19, 4.01, 41.27], [-2.44, 1.86, 40.14], [-7.79, 0.77, 39.57], [-9.04, -1.38, 38.43], [-3.32, 8.54, 37.35], [-1.59, 3.33, 36.41], [-2.78, 1.12, 35.72]], "largest_force_eV_per_A": 0.042}, "run_times": ["structure search with the learned potential PET-MAD and D3 (186 atoms): 334 s on 16 vCPUs (AMD EPYC).", "r²SCAN+rVV10 potentials and edges of a bulk crystal in our DFT code, 2 runs (6 to 10 atoms): 4 to 6 s each on 16 vCPUs (AMD EPYC).", "HSE06 band edges of a bulk crystal in our DFT code, 2 runs (6 to 10 atoms): 19 to 31 s each on 16 vCPUs (AMD EPYC, Intel Xeon).", "r²SCAN+rVV10 relaxation of a slab in our DFT code, 3 runs (90 to 186 atoms): 76 to 661 s each on 16 vCPUs (AMD EPYC, Intel Xeon).", "r²SCAN+rVV10 single point of a slab in our DFT code, 3 runs (90 to 186 atoms): 45 to 215 s each on 16 vCPUs (AMD EPYC)."]}